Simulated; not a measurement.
{"reaction": "Ir(CH2CHCHCH2)Cp + HCOOH → Ir(CH2CHCHCH2)(HCOO) + CpH", "what": "Protolysis in the gas: the HCOO of HCOOH takes the place of Cp on Ir, and that leaves with its H.", "abbreviations": {"CpH": "cyclopentadiene, C5H6", "Cp": "cyclopentadienyl, C5H5", "CH2CHCHCH2": "butadiene", "HCOO": "formate"}, "about": "One reaction of two uncharged molecules in the gas. The first is a precursor for atomic layer or chemical vapour deposition, a fragment of one or the product of its earlier exchanges, and the other a co-reactant, etchant, by-product or radical that it may meet. Such reactions run where doses overlap, and are only analogues of those on a surface. The reaction was listed by rule, so the same pair may react faster in another way, and its molecules may never have been made. Each is taken as a monomer, though some, such as BH3 and many of Al's, dimerise. Formulas show which atoms are joined, and no multiple bonds.", "method": {"program": "PySCF 2.15.1, in Gaussian basis sets with density fitting. Elements beyond Kr have scalar-relativistic core potentials, and lighter ones no relativity.", "search": "The learned potential OrbMol-v2 searched each molecule's shapes, conformers and spins. It sought the path from random guesses with the bonds half made, and by drawing the free molecules together, and followed each saddle down on both sides. Isomers of one complex are taken to interconvert freely.", "structures": "The lowest few forms of each molecule and the lowest path's saddles were relaxed in ωB97X-D3(BJ), in def2-TZVP with def2-SVP on C and H. So were that path's intermediates, and the reactants' complex and the deepest one where the potential binds them by over 34 kJ/mol, in one whole spin. That functional also gave the harmonic vibrations (by finite differences), the dipoles, the Mayer bond orders and the Hirshfeld charges, whose free atoms are spherical, spin-restricted Hartree–Fock ones.", "energies": "Single points on those structures in def2-TZVPD, with no counterpoise correction. ωB97M-V is the main method, and each molecule has the spin that is lowest in it. Open shells are unrestricted, and so is a singlet saddle, pair's complex or molecule with a partly filled d shell, where ωB97X-D3(BJ) finds that lower. Those states were tested for stability only in that functional, from which the others start. The d⁰ molecules of Cr, Ru and Os were tested too, unless a doubt says otherwise, but are taken as open shells only where all four functionals prefer that by 8 kJ/mol or more, since exact exchange favours it. Other singlet molecules are restricted and untested. r²SCAN has no exact exchange, and usually puts barriers too low. Spin–orbit coupling is left out, but for the levels of free O, OH and halogen atoms, which are from separate first-order PBE0 runs in our DFT code.", "CCSD(T)": "On restricted Hartree–Fock orbitals with a frozen core, in def2-TZVPP, plus MP2's change on going to def2-QZVPP. It isn't extrapolated to a complete basis. Transition metals' outer s and p shells, and the d shells of Ga to Br and In to I, are correlated in these valence bases with no counterpoise correction, which overbinds their saddles and complexes (by up to 26 kJ/mol, or 39%, in a few tests in MP2).", "thermal_terms": "Ideal gases at 1 bar, of rigid rotors with unscaled harmonic vibrations, each in one conformer. The entropy of modes under about 100 cm⁻¹ is damped by Grimme's formula. All the methods share these terms.", "rates": "Transition-state theory from the free reactants over each saddle, with Eckart's tunnelling. That is in series with their meeting, as hard spheres 5 Å across, and with the products' parting, by detailed balance with such a meeting (or for a single product, with its falling apart at kT/h). They're forward rates, in the limit of high pressure, with any complex in a steady state. An error of 10 kJ/mol changes one eightfold at 300 °C. The shared entropies' error can be tenfold too, and isn't in the spread."}, "known_errors": ["Against measurements on small molecules, ωB97M-V missed three of our five marks. Its reaction enthalpies are off by 7 kJ/mol on average (8%) in 27 cases with no transition metal, which passed, and by 20 (24%) in 14 with one, which missed. Its 16 rates of abstraction are off threefold on average, which passed. Its 12 other rates are off twentyfold, and their changes between like cases by 106%, which missed. The worst are its only two of transition metals: Ti(NMe2)4 with NH3 is ten million times too slow, for no known reason, and Fe(CO)4 with H2, which changes spin, 20,000 times too fast. Its 20 activation energies are off by 7 kJ/mol (42%), which missed. In that order CCSD(T), which lacks that Ti case, is off by 6%, 16%, elevenfold, eightfold and 21%. Four more cases have no calculated rate. Nearly all the rates are of silanes and germanes, and none is of Mo, W, Ru, Rh or Ir, nor of an exchange between centres, a silylation, an addition to an oxo or a transfer of O.", "In 47 random cases with a rate, most of them small, a separate search from other random starts gave one over ten times higher in 1 (2%), by 300,000 times, and over ten times lower in 2.", "DFT refines only the potential's lowest saddle for a stage, unless that fails. "], "molecules": {"Ir(CH2CHCHCH2)Cp": {"spin": "singlet", "reacting_bonds": ["Ir–C 2.19 Å, order 0.49; summed over that group's 5 donor atoms, 2.16"], "charges_e": ["Ir +0.15"], "dipole_D": 1.31, "symmetry_number": 1}, "HCOOH": {"spin": "singlet", "reacting_bonds": ["H–O 0.97 Å, order 0.95"], "dipole_D": 1.52, "symmetry_number": 1}, "Ir(CH2CHCHCH2)(HCOO)": {"spin": "singlet", "reacting_bonds": ["Ir–O 2.15 Å, order 0.41; summed over that group's 2 donor atoms, 0.81"], "charges_e": ["Ir +0.20"], "dipole_D": 1.37, "symmetry_number": 1}, "CpH": {"spin": "singlet", "reacting_bonds": ["H–C 1.11 Å, order 0.92"], "dipole_D": 0.49, "symmetry_number": 2}}, "reaction_enthalpy_at_298_K_kJ_mol": {"ωB97M-V": 123.1, "PW6B95-D3(BJ)": 124.7, "PBE0-D3(BJ)": 128.7, "r²SCAN-D4": 107.5, "CCSD(T)": 126.2, "range": "21.2 kJ/mol, 17% of their mean size", "signs": "agree"}, "of_which_zero_point_kJ_mol": -4.1, "reaction_entropy_at_298_K_J_mol_K": 15.3, "ωB97M-V_reaction_free_energy_at_1_bar_kJ_mol": {"100 °C": 117.4, "200 °C": 115.9, "300 °C": 114.5, "400 °C": 113.1}, "paths": [{"whole_spin": "singlet", "tries": 208, "path": "The lowest found. A lower one may exist.", "stages": [{"saddle_between": "the reactants' complex and the products' complex, by descents on the potential, whose saddle is like this one", "imaginary_mode_cm-1": "1525i", "enthalpy_over_the_free_reactants_at_298_K_kJ_mol": {"ωB97M-V": 142.2, "PW6B95-D3(BJ)": 142.3, "PBE0-D3(BJ)": 126.6, "r²SCAN-D4": 99.3, "range": "43.0 kJ/mol, 34% of their mean size", "signs": "agree"}, "of_which_zero_point_kJ_mol": -12.7, "entropy_at_298_K_J_mol_K": -166.9, "parting": ["Ir–C 2.28 Å, order 0.41; summed over that group's 5 donor atoms, 0.91", "H–O 1.26 Å, order 0.42"], "forming": ["Ir–O 2.13 Å, order 0.34; summed over that group's 2 donor atoms, 0.37", "H–C 1.40 Å, order 0.46"], "charge_on_the_first_reactants_atoms_e": 0.08, "structure_Å": "Ir 0.00 0.00 0.00; C 0.52 0.17 -2.02; H -0.21 -0.33 -2.66; H 1.56 0.00 -2.33; C 0.23 1.45 -1.44; H 1.00 2.23 -1.32; C -1.05 1.63 -0.80; H -1.22 2.52 -0.19; C -1.91 0.50 -0.78; H -2.76 0.53 -0.08; H -2.09 -0.10 -1.68; C 2.00 -1.34 2.62; H 1.95 -1.60 3.68; C 2.38 -0.04 2.10; H 3.09 0.63 2.60; C 2.28 -0.14 0.67; H 2.74 0.56 -0.03; C 1.75 -1.41 0.34; H 1.77 -1.87 -0.65; C 1.58 -2.14 1.58; H 1.15 -3.14 1.66; O -0.95 -0.35 1.87; C -0.78 0.36 2.89; H -1.60 0.36 3.63; O 0.23 1.06 3.16; H 1.23 0.62 2.54"}], "lowest_complexes_found": [{"what": "the reactants' complex", "enthalpy_over_the_free_reactants_at_298_K_kJ_mol": {"ωB97M-V": -39.8, "PW6B95-D3(BJ)": -37.3, "PBE0-D3(BJ)": -40.1, "r²SCAN-D4": -41.2, "range": "3.9 kJ/mol, 10% of their mean size", "signs": "agree"}, "entropy_at_298_K_J_mol_K": -153.0, "parting": ["Ir–C 2.19 Å, order 0.51; summed over that group's 5 donor atoms, 2.18", "H–O 0.99 Å, order 0.86"], "forming": ["Ir–O 3.43 Å, order 0.00", "H–C 2.66 Å, order 0.03"], "charge_on_the_first_reactants_atoms_e": 0.08}]}], "rates": {"°C": [100, 200, 300, 400], "log10_rate_constant_cm3_per_molecule_and_s": {"ωB97M-V": [-34.5, -30.4, -27.6, -25.6], "PW6B95-D3(BJ)": [-34.5, -30.4, -27.6, -25.6], "PBE0-D3(BJ)": [-32.9, -29.0, -26.4, -24.6], "r²SCAN-D4": [-29.1, -26.0, -23.9, -22.5], "range": [5.4, 4.4, 3.7, 3.1]}, "ωB97M-V_log10_chance_per_collision": [-25.1, -21.0, -18.2, -16.3], "ωB97M-V_limited_at_300_°C_by": "a saddle", "ωB97M-V_tunnelling_factor_at_the_highest_saddle": [3.8, 2.3, 1.8, 1.5]}, "run_times": ["search over shapes, conformers and spins, with the learned potential OrbMol-v2, 4 runs (5 to 21 atoms): 20 to 171 s each on 4 vCPUs (AMD EPYC).", "ωB97X-D3(BJ) relaxations and vibrations, and single points in four functionals, in PySCF, 2 runs (15 to 21 atoms): 734 to 1,372 s each on 8 vCPUs (AMD EPYC).", "ωB97X-D3(BJ) relaxations and vibrations, and single points in four functionals, in PySCF, 2 runs (5 to 11 atoms): 63 to 154 s each on 4 vCPUs (AMD EPYC).", "search for a reaction's path, with the learned potential OrbMol-v2, 2 runs (26 atoms): 1,752 to 1,983 s each on 16 vCPUs (AMD EPYC).", "ωB97X-D3(BJ) saddle search and vibrations, and single points in four functionals, in PySCF (26 atoms): 2,366 s on 16 vCPUs (AMD EPYC).", "ωB97X-D3(BJ) relaxation of a complex, its vibrations, and single points in four functionals, in PySCF (26 atoms): 2,064 s on 16 vCPUs (AMD EPYC).", "CCSD(T) in a triple-zeta basis, and MP2 in that and a quadruple-zeta one, in PySCF, 2 runs (15 to 21 atoms): 2,671 to 8,055 s each on 32 vCPUs (AMD EPYC, Intel Xeon).", "CCSD(T) in a triple-zeta basis, and MP2 in that and a quadruple-zeta one, in PySCF (5 atoms): 26 s on 4 vCPUs (AMD EPYC).", "CCSD(T) in a triple-zeta basis, and MP2 in that and a quadruple-zeta one, in PySCF (11 atoms): 295 s on 8 vCPUs (AMD EPYC)."]}